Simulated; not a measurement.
{"property": "local vibrational modes of a defect", "host": "4H-SiC", "formula": "SiC", "defect": "C on a site of Si paired with Cl on a site of C", "symbol": "C_Si–Cl_C", "charge": "0", "space_group_of_the_host": "P6_3mc", "series": ["Local modes of C on a site of Si paired with another defect, in 4H-SiC", "Local modes of C_Si–Cl_C in 4H-SiC, by charge", "Local modes of C_Si–Cl_C(0) across hosts"], "method": "Every value is calculated by DFT, and not measured, in the plane-wave PAW program VASP 6.6.1, and is in the meta-GGA r²SCAN unless it's under another method's name. The cell has 96 sites, on the lattice of r²SCAN in our DFT code, with one mean-value k-point, a cutoff of 500 eV and the PAW files C_GW_new, Cl_GW and Si. Each run began with a rough one in PBEsol. The form and spin that it starts from were the lowest at this charge in HSE06, in a search of many sites, shapes and spins in our DFT code, on an earlier build, in which this charge is stable for some Fermi levels. That leaves out states whose carrier spreads into the host's bands. Such a search misses a lower form in about 4% of cases. r²SCAN relaxed that start, and moved the light atom (C#1) by ±0.02 Å along three axes. The other force constants began as the perfect supercell's in r²SCAN, with guessed springs for new bonds. Those that a local mode needs were then calculated, by further moves along it, until at least 95% of it lay along calculated moves. That analysis is by our own code. To compare methods, the screened hybrid HSE06 and the GGAs PBEsol and RPBE were each set to relax the defect in that cell, and to move one light atom there along its stiffest axis. All keep that one lattice. Each method's own would change its values. There is no dispersion term, spin–orbit coupling, temperature or zero-point expansion of the lattice.", "lab_check": "For modes of heavier atoms, r²SCAN passed a check against 45 measured lines in semiconductors, with none in an oxide. It found no mode for one. Its harmonic values of the rest were 2.0% off on average and 9% at worst, and its changes between defects in one host were 8% off, with the right sign in 269 of the 270 that were over 3%. HSE06 was about 2% off, and PBEsol and RPBE 3 to 4% too low. Over both H and heavier atoms, 45 isotope shifts were 4.6% off. Most of the measured lines were read in abstracts, reviews and tables, and no mode in a gap of the host's bands was among them.", "known_error": "In 95 defects in oxides, nitrides and other crystals with wide gaps, a cell of about twice this size changed local modes by 0.5% on average and 2.6% at most, but for one that relaxed otherwise. A 2×2×2 k-mesh changed those of about 120 defects by 0.2% on average and 3% at most. Harder PAW files at 950 eV changed 115 defects' modes by 0.5% on average and 7% at most. Moving every atom changed three defects' by at most 0.2%. A mode near a band's edge can count as local in one cell and not in another, and one can be missed if it's weakly localised, above all in a gap, or if it lies mostly on a displaced neighbour. Under 1,000 cm⁻¹ HSE06's values, which come from its forces, are now and then rough. ", "definitions": "A local mode here lies outside the perfect crystal's phonon bands (over 1% above their top, or in a gap and 2.5% clear of them), and has at least 30% of its kinetic energy on the light atoms and their neighbours. The defect's other atoms may have modes of their own, which are given apart, and only where they were calculated and lie over 2% above the bands. The point group is that of the atoms within about 3 Å of the defect, to 0.05 Å. Modes that it makes degenerate are given as one, at their mean, since the cell's shape and its k-points can split them, and can lower the point group too. Wavenumbers are harmonic unless they're called anharmonic, and are for each element's commonest isotope. Whether a mode shows in infrared absorption or Raman scattering isn't calculated. A light atom's force constants and own wavenumbers are with every other atom held, along its three principal axes, and aren't lines of a spectrum. Its quartiles are those of the wavenumbers among which its kinetic energy along that axis is shared once all atoms move. Inside the host's bands these are rough, since they rest mostly on the perfect crystal's force constants, and are no sharp lines. A small v is a vacancy.", "structure_in_r²SCAN": {"shape": "One Cl lies on a 4-fold site of C, with 3 Si at 2.19 to 2.49 Å and 1 C at 2.66 Å. One C lies 0.81 Å from a 4-fold site of Si, with 3 C at 1.61 to 1.62 Å. Those two atoms are 2.66 Å apart.", "point_group": "Cs", "atoms_Å": {"C#1": "0.000 0.000 0.000", "C#2": "0.004 0.691 1.455", "C#3": "-1.391 -0.110 -0.815", "C#4": "1.395 -0.109 -0.812", "Cl#5": "0.007 2.515 -0.876"}, "largest_force_left_eV/Å": 0.009}, "electrons_in_r²SCAN": {"net_spin_μB": 1, "least_gap_within_one_spin_at_the_k_point_eV": 1.18, "energies_of_other_net_spins_above_it_unrelaxed_eV": {"3 μB": 1.32}}, "top_of_the_host's_phonon_bands_in_r²SCAN": "956 cm⁻¹, from the force constants of a perfect cell of 160 sites. Those lack the long-range field of the longest longitudinal optical waves, which may lie higher, or in a gap. Without that field a gap among the optical bands can also close, and a mode in it then isn't listed.", "local_modes": "In r²SCAN none was found about C#1, whose motion is shared among the host's own modes, or only weakly localised.", "light_atoms_in_r²SCAN": [{"atom": "C#1", "neighbours_Å": {"C#2": 1.611, "C#3": 1.616, "C#4": 1.618}, "principal_axes": [{"axis": "0.35 0.33 0.88", "force_constant_eV/Å²": 23.9, "own_wavenumber_cm⁻¹": 736, "quartiles_cm⁻¹": [560, 770, 900]}, {"axis": "-0.94 0.10 0.33", "force_constant_eV/Å²": 23.4, "own_wavenumber_cm⁻¹": 728, "quartiles_cm⁻¹": [560, 720, 880]}, {"axis": "-0.02 0.94 -0.34", "force_constant_eV/Å²": 11.7, "own_wavenumber_cm⁻¹": 514, "quartiles_cm⁻¹": [490, 490, 510]}]}], "own_wavenumber_of_C#1_along_its_stiffest_axis": {"by_method_cm⁻¹": {"r²SCAN": 736, "HSE06": 769, "PBEsol": 788, "RPBE": 767}, "methods'_range_as_%_of_their_mean": 6.7}, "bonds_by_method_Å": {"mean from C#1 to C#2, C#3 and C#4": {"r²SCAN": 1.615, "HSE06": 1.607, "PBEsol": 1.58, "RPBE": 1.594}}, "host_crystal": {"primitive_cell_Å": ["3.0779 0.0000 0.0000", "-1.5390 2.6655 0.0000", "0.0000 0.0000 10.0772"], "supercell_matrices": {"96 sites": [[4, 2, 0], [-2, 2, 0], [1, 2, 1]]}}, "run_times": ["r²SCAN relaxation, force constants and local modes, in VASP, in the small cell (96 atoms): 2,390 s on 16 vCPUs (AMD EPYC).", "HSE06 relaxation and displacements, in VASP, in the small cell (96 atoms): 1,031 s on 32 vCPUs (Intel Xeon).", "PBEsol relaxation and displacements, in VASP, in the small cell (96 atoms): 428 s on 16 vCPUs (AMD EPYC).", "RPBE relaxation and displacements, in VASP, in the small cell (96 atoms): 391 s on 16 vCPUs (AMD EPYC).", "r²SCAN single point at another spin, in VASP, in the small cell (96 atoms): 92 s on 16 vCPUs (AMD EPYC)."]}